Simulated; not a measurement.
{"series": "Wet etching by NH₂O⁻, with 3 further water molecules: M(OH) with three M′H₃ groups, one of which leaves", "what_changes": "the elements M and M′", "about": "These values are gathered from the members' own records, and the series may have further members that aren't given here. A pair of members is compared in the methods that have both. The methods disagree on it if two put it in opposite orders, each by more than any stated margin, and it's otherwise too close to tell if one is within that margin. Signs are counted likewise. A percentage is null where the mean size is within the margin. Agreement between methods doesn't show that they're right.", "quantities": [{"quantity": "the free-energy barrier at 25 °C, in kJ/mol, as the largest rise from the separate reactants, their complex or an intermediate", "methods_and_checks": ["Each cluster is a free molecule, whose name gives the bond that breaks after a dash, or as atoms 1 and 2 of its SMILES, and one step's rate isn't a film's etch rate. The functionals' values are def2-TZVPD single points by PySCF 2.15.1, in SMD water unless another continuum is named, on B3LYP-D4's structures, which a learned potential proposed, and with B3LYP-D4's vibrations. Any CCSD(T) is Psi4 1.11's DLPNO, with MP2's correction to the basis limit and ωB97M-V's solvation. The separate reactants are the cluster alone, and the etchant with its waters, each at 1 mol/L but for water, which is pure. Every method's barrier is along the path whose top is the lowest found by ωB97M-V, though it may start from a minimum beside that path, and every method's highest free energy is on that same path, which needn't be the lowest by the other methods. These calculations missed their check against measurements. ωB97M-V's barriers are 13 kJ/mol (17%) off on average for molecules in water, and order 49 of 53 clearly different pairs rightly, but its differences are about as far off as the measured ones are large. Against films' etch rates it's 27 kJ/mol (30%) off for Si, Ge and their compounds, and 44 (54%) too low for metals' oxides. It orders only 24 of 35 clear pairs of films rightly, and wrongly makes nitride faster than silica in dilute HF, and Ge slower than Si in H₂O₂."], "members": [{"member": "Si(SiH₃)₂(OH)–SiH₃", "note": "Associative.", "ωB97M-V": 36.3, "PBE0-D3(BJ)": 52.8, "r²SCAN-D4": 52.1, "LC-ωPBE-D3(BJ)": 56.2, "ωB97M-V in C-PCM": 35.2}, {"member": "Si(GeH₃)₂(OH)–GeH₃", "note": "Associative. Its record lists a doubt.", "ωB97M-V": 40.0, "PBE0-D3(BJ)": 45.4, "r²SCAN-D4": 40.1, "LC-ωPBE-D3(BJ)": 44.5, "ωB97M-V in C-PCM": 38.3}, {"member": "Ge(SiH₃)₂(OH)–SiH₃", "note": "Associative.", "ωB97M-V": 93.0, "PBE0-D3(BJ)": 99.7, "r²SCAN-D4": 98.3, "LC-ωPBE-D3(BJ)": 112.0, "ωB97M-V in C-PCM": 87.1}, {"member": "Ge(GeH₃)₂(OH)–GeH₃", "note": "Associative.", "ωB97M-V": 87.0, "PBE0-D3(BJ)": 87.1, "r²SCAN-D4": 71.8, "LC-ωPBE-D3(BJ)": 97.8, "ωB97M-V in C-PCM": 76.3}], "agreement": {"margin": 4.0, "all methods": {"on_each_member's_sign": {"agree": 4, "disagree": 0}, "on_each_pair's_order": {"agree": 5, "disagree": 0, "too_close_to_tell": 1}}, "PBE0-D3(BJ) against ωB97M-V": {"on_each_member's_sign": {"agree": 4, "disagree": 0}, "on_each_pair's_order": {"agree": 5, "disagree": 0, "too_close_to_tell": 1}, "mean_difference": 7.17, "mean_absolute_difference_as_percent_of_the_mean_size": 11.2, "mean_absolute_difference_in_changes_between_members_as_percent_of_their_mean_size": 23.3}, "r²SCAN-D4 against ωB97M-V": {"on_each_member's_sign": {"agree": 4, "disagree": 0}, "on_each_pair's_order": {"agree": 5, "disagree": 0, "too_close_to_tell": 1}, "mean_difference": 1.5, "mean_absolute_difference_as_percent_of_the_mean_size": 14.2, "mean_absolute_difference_in_changes_between_members_as_percent_of_their_mean_size": 45.2}, "LC-ωPBE-D3(BJ) against ωB97M-V": {"on_each_member's_sign": {"agree": 4, "disagree": 0}, "on_each_pair's_order": {"agree": 5, "disagree": 0, "too_close_to_tell": 1}, "mean_difference": 13.6, "mean_absolute_difference_as_percent_of_the_mean_size": 21.1, "mean_absolute_difference_in_changes_between_members_as_percent_of_their_mean_size": 25.1}, "ωB97M-V in C-PCM against ωB97M-V": {"on_each_member's_sign": {"agree": 4, "disagree": 0}, "on_each_pair's_order": {"agree": 5, "disagree": 0, "too_close_to_tell": 1}, "mean_difference": -4.85, "mean_absolute_difference_as_percent_of_the_mean_size": 7.6, "mean_absolute_difference_in_changes_between_members_as_percent_of_their_mean_size": 15.2}}}, {"quantity": "the path's highest free energy above the separate reactants at 25 °C, in kJ/mol", "methods_and_checks": ["Each cluster is a free molecule, whose name gives the bond that breaks after a dash, or as atoms 1 and 2 of its SMILES, and one step's rate isn't a film's etch rate. The functionals' values are def2-TZVPD single points by PySCF 2.15.1, in SMD water unless another continuum is named, on B3LYP-D4's structures, which a learned potential proposed, and with B3LYP-D4's vibrations. Any CCSD(T) is Psi4 1.11's DLPNO, with MP2's correction to the basis limit and ωB97M-V's solvation. The separate reactants are the cluster alone, and the etchant with its waters, each at 1 mol/L but for water, which is pure. Every method's barrier is along the path whose top is the lowest found by ωB97M-V, though it may start from a minimum beside that path, and every method's highest free energy is on that same path, which needn't be the lowest by the other methods. These calculations missed their check against measurements. ωB97M-V's barriers are 13 kJ/mol (17%) off on average for molecules in water, and order 49 of 53 clearly different pairs rightly, but its differences are about as far off as the measured ones are large. Against films' etch rates it's 27 kJ/mol (30%) off for Si, Ge and their compounds, and 44 (54%) too low for metals' oxides. It orders only 24 of 35 clear pairs of films rightly, and wrongly makes nitride faster than silica in dilute HF, and Ge slower than Si in H₂O₂."], "members": [{"member": "Si(SiH₃)₂(OH)–SiH₃", "ωB97M-V": 21.3, "PBE0-D3(BJ)": 34.4, "r²SCAN-D4": 33.4, "LC-ωPBE-D3(BJ)": 43.2, "ωB97M-V in C-PCM": 17.4}, {"member": "Si(GeH₃)₂(OH)–GeH₃", "ωB97M-V": 23.2, "PBE0-D3(BJ)": 26.1, "r²SCAN-D4": 19.8, "LC-ωPBE-D3(BJ)": 29.5, "ωB97M-V in C-PCM": 17.2}, {"member": "Ge(SiH₃)₂(OH)–SiH₃", "ωB97M-V": 93.0, "PBE0-D3(BJ)": 99.7, "r²SCAN-D4": 98.3, "LC-ωPBE-D3(BJ)": 112.0, "ωB97M-V in C-PCM": 87.1}, {"member": "Ge(GeH₃)₂(OH)–GeH₃", "ωB97M-V": 87.0, "PBE0-D3(BJ)": 87.1, "r²SCAN-D4": 71.8, "LC-ωPBE-D3(BJ)": 97.8, "ωB97M-V in C-PCM": 76.3}], "agreement": {"margin": 4.0, "all methods": {"on_each_member's_sign": {"agree": 4, "disagree": 0}, "on_each_pair's_order": {"agree": 5, "disagree": 0, "too_close_to_tell": 1}}, "PBE0-D3(BJ) against ωB97M-V": {"on_each_member's_sign": {"agree": 4, "disagree": 0}, "on_each_pair's_order": {"agree": 5, "disagree": 0, "too_close_to_tell": 1}, "mean_difference": 5.7, "mean_absolute_difference_as_percent_of_the_mean_size": 10.2, "mean_absolute_difference_in_changes_between_members_as_percent_of_their_mean_size": 15.3}, "r²SCAN-D4 against ωB97M-V": {"on_each_member's_sign": {"agree": 4, "disagree": 0}, "on_each_pair's_order": {"agree": 5, "disagree": 0, "too_close_to_tell": 1}, "mean_difference": -0.3, "mean_absolute_difference_as_percent_of_the_mean_size": 16.0, "mean_absolute_difference_in_changes_between_members_as_percent_of_their_mean_size": 32.5}, "LC-ωPBE-D3(BJ) against ωB97M-V": {"on_each_member's_sign": {"agree": 4, "disagree": 0}, "on_each_pair's_order": {"agree": 5, "disagree": 0, "too_close_to_tell": 1}, "mean_difference": 14.5, "mean_absolute_difference_as_percent_of_the_mean_size": 25.8, "mean_absolute_difference_in_changes_between_members_as_percent_of_their_mean_size": 19.7}, "ωB97M-V in C-PCM against ωB97M-V": {"on_each_member's_sign": {"agree": 4, "disagree": 0}, "on_each_pair's_order": {"agree": 5, "disagree": 0, "too_close_to_tell": 1}, "mean_difference": -6.63, "mean_absolute_difference_as_percent_of_the_mean_size": 11.8, "mean_absolute_difference_in_changes_between_members_as_percent_of_their_mean_size": 7.4}}}]}